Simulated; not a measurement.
{"series": "Adsorption of H2S on bixbyite Y₂O₃(111), beyond DFT", "what_changes": "how the surface is ended", "about": "These values are gathered from the members' own records, and the series may have further members that aren't given here. A pair of members is compared in the methods that have both. The methods disagree on it if two put it in opposite orders, each by more than any stated margin, and it's otherwise too close to tell if one is within that margin. Signs are counted likewise. A percentage is null where the mean size is within the margin. Agreement between methods doesn't show that they're right.", "quantities": [{"quantity": "adsorption energy, in eV", "methods_and_checks": ["Plane-wave PAW DFT, with one adsorbate in a periodic slab's cell. A learned potential proposed the poses, r²SCAN+rVV10 relaxed the best, and the other functionals took its lowest structure, which they relaxed again on metals and left as it was elsewhere, so another form may be lower in them. Each value is for the lowest structure found in which the adsorbate stays whole, counted from the clean slab and the free adsorbate, and is negative for binding. A member that reacted in every start, or in effect in its lowest structure, is missing. Reactions weren't searched for and no barrier was calculated, so a member with no remark on a lower product may be only metastable too. Members can also differ in their cell, as each one's coverage shows, and unlike surfaces in their slab's thickness and in how fully they're ended. The methods beyond DFT are single points on r²SCAN+rVV10's structures. The RPA takes the whole slab and PBEsol's orbitals, and rSE adds renormalised single excitations. A CCSD(T)-corrected value is RPA+rSE's on the slab, or failing that r²SCAN+rVV10's, plus CCSD(T)'s difference from it on a capped cluster."], "members": [{"member": "bare bixbyite Y₂O₃(111)", "note": "0.5 per nm²; hydrogen-bonded; the search also met a lower product of a reaction, at -2.72 eV in r²SCAN+rVV10; in r²SCAN+rVV10 its class is unchecked against measurements; in RPA+rSE its class is unchecked against measurements", "RPA+rSE": -0.35, "RPA": -0.28, "r²SCAN+rVV10": -0.42, "rev-vdW-DF2": -0.35, "RPBE-D3": -0.39, "HSE06-D3": -0.5, "ωB97M-V": -0.36}, {"member": "fluorinated bixbyite Y₂O₃(111), with 3.1 bridging F per nm²", "note": "0.5 per nm²; S bonded to the surface's Y at 3.02 Å, hydrogen-bonded; the search also met a lower product of a reaction, at -1.90 eV in r²SCAN+rVV10; in r²SCAN+rVV10 its class is unchecked against measurements; in RPA+rSE its class is unchecked against measurements", "RPA+rSE": -0.65, "RPA": -0.56, "r²SCAN+rVV10": -0.69, "rev-vdW-DF2": -0.63, "RPBE-D3": -0.64, "HSE06-D3": -0.8, "ωB97M-V": -0.65}, {"member": "hydroxylated bixbyite Y₂O₃(111), with 3.1 bridging OH per nm²", "note": "0.5 per nm²; S bonded to the surface's Y at 3.13 Å, hydrogen-bonded; the search also met a lower product of a reaction, at -2.05 eV in r²SCAN+rVV10; in r²SCAN+rVV10 its class is unchecked against measurements; its own record has a doubt; in RPA+rSE its class is unchecked against measurements. ", "RPA+rSE": -0.5, "RPA": -0.35, "r²SCAN+rVV10": -0.51, "rev-vdW-DF2": -0.44, "RPBE-D3": -0.45, "HSE06-D3": -0.58, "ωB97M-V": -0.49}], "agreement": {"margin": 0.05, "all methods": {"on_each_member's_sign": {"agree": 3, "disagree": 0}, "on_each_pair's_order": {"agree": 3, "disagree": 0}}, "RPA against RPA+rSE": {"on_each_member's_sign": {"agree": 3, "disagree": 0}, "on_each_pair's_order": {"agree": 3, "disagree": 0}, "mean_difference": 0.103, "mean_absolute_difference_as_percent_of_the_mean_size": 20.7, "mean_absolute_difference_in_changes_between_members_as_percent_of_their_mean_size": 26.7}, "r²SCAN+rVV10 against RPA+rSE": {"on_each_member's_sign": {"agree": 3, "disagree": 0}, "on_each_pair's_order": {"agree": 3, "disagree": 0}, "mean_difference": -0.04, "mean_absolute_difference_as_percent_of_the_mean_size": 8.0, "mean_absolute_difference_in_changes_between_members_as_percent_of_their_mean_size": 20.0}, "rev-vdW-DF2 against RPA+rSE": {"on_each_member's_sign": {"agree": 3, "disagree": 0}, "on_each_pair's_order": {"agree": 3, "disagree": 0}, "mean_difference": 0.0267, "mean_absolute_difference_as_percent_of_the_mean_size": 5.3, "mean_absolute_difference_in_changes_between_members_as_percent_of_their_mean_size": 20.0}, "RPBE-D3 against RPA+rSE": {"on_each_member's_sign": {"agree": 3, "disagree": 0}, "on_each_pair's_order": {"agree": 3, "disagree": 0}, "mean_difference": 0.00667, "mean_absolute_difference_as_percent_of_the_mean_size": 6.7, "mean_absolute_difference_in_changes_between_members_as_percent_of_their_mean_size": 30.0}, "HSE06-D3 against RPA+rSE": {"on_each_member's_sign": {"agree": 3, "disagree": 0}, "on_each_pair's_order": {"agree": 3, "disagree": 0}, "mean_difference": -0.127, "mean_absolute_difference_as_percent_of_the_mean_size": 25.3, "mean_absolute_difference_in_changes_between_members_as_percent_of_their_mean_size": 23.3}, "ωB97M-V against RPA+rSE": {"on_each_member's_sign": {"agree": 3, "disagree": 0}, "on_each_pair's_order": {"agree": 3, "disagree": 0}, "mean_difference": 0.0, "mean_absolute_difference_as_percent_of_the_mean_size": 1.3, "mean_absolute_difference_in_changes_between_members_as_percent_of_their_mean_size": 6.7}}}]}